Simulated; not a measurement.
{"reaction": "SiCl4 + Zn(C2H5)2 → SiCl3CH2CH3 + Zn(C2H5)Cl", "what": "Exchange of ligands in the gas: Cl on Si changes places with C2H5 on the Zn of Zn(C2H5)2.", "about": "One reaction of two uncharged molecules in the gas. The first is a precursor for atomic layer or chemical vapour deposition, a fragment of one or the product of its earlier exchanges, and the other a co-reactant, etchant, by-product or radical that it may meet. Such reactions run where doses overlap, and are only analogues of those on a surface. The reaction was listed by rule, so the same pair may react faster in another way, and its molecules may never have been made. Each is taken as a monomer, though some, such as BH3 and many of Al's, dimerise. Formulas show which atoms are joined, and no multiple bonds.", "method": {"program": "PySCF 2.15.1, in Gaussian basis sets with density fitting. Elements beyond Kr have scalar-relativistic core potentials, and lighter ones no relativity.", "search": "The learned potential OrbMol-v2 searched each molecule's shapes, conformers and spins. It sought the path from random guesses with the bonds half made, and by drawing the free molecules together, and followed each saddle down on both sides. Isomers of one complex are taken to interconvert freely.", "structures": "The lowest few forms of each molecule and the lowest path's saddles were relaxed in ωB97X-D3(BJ), in def2-TZVP with def2-SVP on C and H. So were that path's intermediates, and the reactants' complex and the deepest one where the potential binds them by over 34 kJ/mol, in one whole spin. That functional also gave the harmonic vibrations (by finite differences), the dipoles, the Mayer bond orders and the Hirshfeld charges, whose free atoms are spherical, spin-restricted Hartree–Fock ones.", "energies": "Single points on those structures in def2-TZVPD, with no counterpoise correction. ωB97M-V is the main method, and each molecule has the spin that is lowest in it. Open shells are unrestricted, and so is a singlet saddle, pair's complex or molecule with a partly filled d shell, where ωB97X-D3(BJ) finds that lower. Those states were tested for stability only in that functional, from which the others start. The d⁰ molecules of Cr, Ru and Os were tested too, unless a doubt says otherwise, but are taken as open shells only where all four functionals prefer that by 8 kJ/mol or more, since exact exchange favours it. Other singlet molecules are restricted and untested. r²SCAN has no exact exchange, and usually puts barriers too low. Spin–orbit coupling is left out, but for the levels of free O, OH and halogen atoms, which are from separate first-order PBE0 runs in our DFT code.", "CCSD(T)": "On restricted Hartree–Fock orbitals with a frozen core, in def2-TZVPP, plus MP2's change on going to def2-QZVPP. It isn't extrapolated to a complete basis. Transition metals' outer s and p shells, and the d shells of Ga to Br and In to I, are correlated in these valence bases with no counterpoise correction, which overbinds their saddles and complexes (by up to 26 kJ/mol, or 39%, in a few tests in MP2).", "thermal_terms": "Ideal gases at 1 bar, of rigid rotors with unscaled harmonic vibrations, each in one conformer. The entropy of modes under about 100 cm⁻¹ is damped by Grimme's formula. All the methods share these terms.", "rates": "Transition-state theory from the free reactants over each saddle, with Eckart's tunnelling. That is in series with their meeting, as hard spheres 5 Å across, and with the products' parting, by detailed balance with such a meeting (or for a single product, with its falling apart at kT/h). They're forward rates, in the limit of high pressure, with any complex in a steady state. An error of 10 kJ/mol changes one eightfold at 300 °C. The shared entropies' error can be tenfold too, and isn't in the spread."}, "known_errors": ["Against measurements on small molecules, ωB97M-V missed three of our five marks. Its reaction enthalpies are off by 7 kJ/mol on average (8%) in 27 cases with no transition metal, which passed, and by 20 (24%) in 14 with one, which missed. Its 16 rates of abstraction are off threefold on average, which passed. Its 12 other rates are off twentyfold, and their changes between like cases by 106%, which missed. The worst are its only two of transition metals: Ti(NMe2)4 with NH3 is ten million times too slow, for no known reason, and Fe(CO)4 with H2, which changes spin, 20,000 times too fast. Its 20 activation energies are off by 7 kJ/mol (42%), which missed. In that order CCSD(T), which lacks that Ti case, is off by 6%, 16%, elevenfold, eightfold and 21%. Four more cases have no calculated rate. Nearly all the rates are of silanes and germanes, and none is of Mo, W, Ru, Rh or Ir, nor of an exchange between centres, a silylation, an addition to an oxo or a transfer of O.", "In 47 random cases with a rate, most of them small, a separate search from other random starts gave one over ten times higher in 1 (2%), by 300,000 times, and over ten times lower in 2.", "DFT refines only the potential's lowest saddle for a stage, unless that fails. "], "molecules": {"SiCl4": {"spin": "singlet", "reacting_bonds": ["Si–Cl 2.02 Å, order 1.25"], "charges_e": ["Si +0.34"], "dipole_D": 0.01, "symmetry_number": 12}, "Zn(C2H5)2": {"spin": "singlet", "reacting_bonds": ["Zn–C 1.96 Å, order 0.97"], "charges_e": ["Zn +0.48"], "dipole_D": 0.13, "symmetry_number": 2}, "SiCl3CH2CH3": {"spin": "singlet", "reacting_bonds": ["Si–C 1.84 Å, order 1.13"], "charges_e": ["Si +0.36"], "dipole_D": 2.16, "symmetry_number": 1}, "Zn(C2H5)Cl": {"spin": "singlet", "reacting_bonds": ["Zn–Cl 2.11 Å, order 1.02"], "charges_e": ["Zn +0.50"], "dipole_D": 2.61, "symmetry_number": 1}}, "reaction_enthalpy_at_298_K_kJ_mol": {"ωB97M-V": -103.1, "PW6B95-D3(BJ)": -103.4, "PBE0-D3(BJ)": -104.5, "r²SCAN-D4": -101.5, "CCSD(T)": -98.9, "range": "5.6 kJ/mol, 5% of their mean size", "signs": "agree"}, "of_which_zero_point_kJ_mol": 4.0, "reaction_entropy_at_298_K_J_mol_K": 9.9, "ωB97M-V_reaction_free_energy_at_1_bar_kJ_mol": {"100 °C": -106.8, "200 °C": -107.8, "300 °C": -108.8, "400 °C": -109.8}, "paths": [{"whole_spin": "singlet", "tries": 200, "path": "The lowest found. A lower one may exist.", "stages": [{"saddle_between": "the reactants' complex and the products' complex, by descents on the potential, whose saddle is like this one", "imaginary_mode_cm-1": "203i", "enthalpy_over_the_free_reactants_at_298_K_kJ_mol": {"ωB97M-V": 89.0, "PW6B95-D3(BJ)": 79.5, "PBE0-D3(BJ)": 82.3, "r²SCAN-D4": 84.3, "range": "9.5 kJ/mol, 11% of their mean size", "signs": "agree"}, "of_which_zero_point_kJ_mol": 3.1, "entropy_at_298_K_J_mol_K": -176.0, "parting": ["Si–Cl 2.09 Å, order 1.03", "Zn–C 2.05 Å, order 0.62"], "forming": ["Si–C 2.45 Å, order 0.43", "Zn–Cl 2.64 Å, order 0.21"], "other_bonds_between_the_two": ["Cl–Zn 2.68 Å, order 0.21", "Si–Zn 2.74 Å, order 0.13"], "charge_on_the_first_reactants_atoms_e": -0.08, "structure_Å": "Cl 0.00 0.00 0.00; Si -1.01 -1.48 1.10; Cl 0.75 -2.40 1.75; Cl -1.79 -1.14 2.95; Cl -1.70 -3.14 0.04; Zn -2.12 -0.94 -1.35; C -3.02 -0.28 0.38; H -2.68 0.38 1.18; H -3.28 0.49 -0.39; C -4.29 -1.06 0.74; H -5.07 -0.40 1.15; H -4.71 -1.58 -0.14; H -4.08 -1.83 1.49; C -1.82 -1.24 -3.25; H -2.61 -1.91 -3.63; H -1.94 -0.28 -3.79; C -0.43 -1.84 -3.52; H 0.38 -1.17 -3.18; H -0.27 -2.02 -4.60; H -0.29 -2.80 -3.01"}]}], "rates": {"°C": [100, 200, 300, 400], "log10_rate_constant_cm3_per_molecule_and_s": {"ωB97M-V": [-28.1, -25.4, -23.6, -22.3], "PW6B95-D3(BJ)": [-26.8, -24.4, -22.7, -21.6], "PBE0-D3(BJ)": [-27.2, -24.7, -23.0, -21.8], "r²SCAN-D4": [-27.5, -24.9, -23.2, -21.9], "range": [1.3, 1.0, 0.9, 0.7]}, "ωB97M-V_log10_chance_per_collision": [-18.6, -15.9, -14.1, -12.8], "ωB97M-V_limited_at_300_°C_by": "a saddle", "ωB97M-V_tunnelling_factor_at_the_highest_saddle": [1.0, 1.0, 1.0, 1.0]}, "run_times": ["search over shapes, conformers and spins, with the learned potential OrbMol-v2, 4 runs (5 to 15 atoms): 10 to 30 s each on 4 vCPUs (AMD EPYC, Intel Xeon).", "ωB97X-D3(BJ) relaxations and vibrations, and single points in four functionals, in PySCF, 3 runs (5 to 15 atoms): 105 to 343 s each on 8 vCPUs (AMD EPYC).", "ωB97X-D3(BJ) relaxations and vibrations, and single points in four functionals, in PySCF (9 atoms): 205 s on 4 vCPUs (AMD EPYC).", "search for a reaction's path, with the learned potential OrbMol-v2, 2 runs (20 atoms): 726 to 912 s each on 16 vCPUs (AMD EPYC).", "ωB97X-D3(BJ) saddle search and vibrations, and single points in four functionals, in PySCF (20 atoms): 1,358 s on 16 vCPUs (AMD EPYC).", "CCSD(T) in a triple-zeta basis, and MP2 in that and a quadruple-zeta one, in PySCF, 2 runs (5 to 9 atoms): 164 to 350 s each on 8 vCPUs (AMD EPYC).", "CCSD(T) in a triple-zeta basis, and MP2 in that and a quadruple-zeta one, in PySCF, 2 runs (11 to 15 atoms): 678 to 1,568 s each on 16 vCPUs (AMD EPYC)."]}